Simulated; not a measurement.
{"formula": "KCeGeS4", "space_group": "P2_1", "property": "band gap", "method": {"name": "HSE06, without phonons or spin–orbit coupling", "program": "dft", "known_error": "We have no test on such magnets, and in our tests on 44 magnetic insulators of 3d metals HSE06 missed the measured gap by 0.7 eV on average."}, "notes": ["The least direct gap is taken within one spin.", "Coordinates of k are in the reciprocal axes of the conventional cell.", "The remaining notes are on the crystal's structure and ground state.", "r²SCAN leaves the 4f electron of trivalent Ce at the Fermi level, which can make an insulator a metal. A partly filled 4f shell has several states in r²SCAN, and a calculation can end in one that is up to 0.1 eV per atom above the lowest.", "r²SCAN+rVV10 can choose the wrong magnetic order, or give one to a crystal that really has none."], "caution": "The crystal's structure or ground state is in some doubt; see the notes after the results.", "structure": {"cell": {"a": 6.628, "b": 6.695, "c": 8.577, "beta": 107.6}, "sites": [["K", "2a", 0.2338, 0, 0.4351], ["Ce", "2a", 0.266, 0.0184, 0.9433], ["Ge", "2a", 0.283, 0.4859, 0.1856], ["S", "2a", 0.0861, 0.4849, 0.3487], ["S", "2a", 0.0844, 0.4398, 0.9281], ["S", "2a", 0.4839, 0.7555, 0.2173], ["S", "2a", 0.4784, 0.7442, 0.768]], "relaxed_in": "r²SCAN+rVV10", "starting_structure": "a guess, made by putting other elements into another crystal's structure, and relaxing or resizing it with learned potentials"}, "values": {"band_gap_eV": 3.24, "gap_type": "indirect", "valence_top_at": "Γ", "conduction_bottom_at": "zone-boundary point k = (0.5, 0, 0)", "least_direct_gap_eV": 3.35, "least_direct_gap_at": "zone-boundary point k = (0.5, 0, 0)"}, "ground_state": {"method": "r²SCAN+rVV10", "program": "dft", "energy_above_hull_meV_per_atom": 0, "band_gap_eV": 0.95, "magnetic_order": "ferromagnetic", "kind_of_order_is_decided_in_this_method": false}, "notes_on_the_results": {"notes": ["Both edges belong to the majority spin.", "The remaining notes are on the crystal's structure and ground state.", "The magnetic order is undecided, since the lowest states are too close to rank with confidence.", "The gap depends on the order: in r²SCAN+rVV10 and on the same k-points, another state, with opposed spins and no net moment, has a gap that is 0.07 eV wider."]}, "run_times": {"this_property": ["HSE06 single point with band energies (14 atoms, 24 k-points, bands at 6 k-points, spin-polarised): 12 min on 16 vCPUs (AMD EPYC)."]}}